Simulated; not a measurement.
{"formula": "RaMn2Sb2", "space_group": "I4/mmm", "property": "altermagnetism and spin splitting", "method": {"name": "r²SCAN+rVV10", "program": "dft", "known_error": "Its classing of a given order agreed with a second analysis for all 137 antiferromagnets in our tests, so it is as sure as the calculated order and structure."}, "notes": ["In the calculated order, spins are opposed in all of the Mn–Mn pairs at 3.14 Å and in none at 4.44 Å. The real crystal's pattern can be another.", "The values leave out spin–orbit coupling.", "The remaining notes are on the crystal's structure and ground state.", "Nearly all the compounds of Ra from which the hull is built are copies of like elements' compounds, so a missing competing phase is likelier than usual.", "Without a U, the gap in r²SCAN+rVV10 of a compound with moments on an open d shell can be several times too narrow.", "r²SCAN+rVV10 can choose the wrong magnetic order, or give one to a crystal that really has none."], "structure": {"cell": {"a": 4.445, "c": 14.51}, "sites": [["Ra", "2a", 0, 0, 0], ["Mn", "4d", 0, 0.5, 0.25], ["Sb", "4e", 0, 0, 0.361]], "relaxed_in": "r²SCAN+rVV10", "starting_structure": "a guess, made by putting other elements into another crystal's structure, with its cell estimated from like compounds, by learned potentials and a fit to DFT's volumes"}, "values": {"is_altermagnet": false, "largest_spin_moment_within_a_sphere_μB": 4.15}, "ground_state": {"method": "r²SCAN+rVV10", "program": "dft", "energy_above_hull_meV_per_atom": 0, "magnetic_order": "antiferromagnetic"}, "notes_on_the_results": {"notes": ["It isn't an altermagnet, since an inversion takes one spin's atoms to the other's, which makes the two spins' bands the same at every k-point. None of the orders that were searched is one."]}}